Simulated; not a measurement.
{"formula": "La5Rh3In2", "space_group": "I2_13", "property": "orbital make-up of the electronic states", "method": {"name": "r²SCAN, with Löwdin's projections of the states", "program": "our DFT code", "known_error": "In our tests on 61 crystals, our DFT code and VASP agreed within 0.05 eV on a centre and 1 point on a share nine times in ten, but another choice of orbitals often changes a share by 10 to 60% of itself, and typically moves a centre by 0.1 eV, or by 0.3 for an early metal's d and 0.7 for a metal's p."}, "notes": ["Our DFT code projects the states on free atoms' orbitals, made orthogonal by Löwdin's method, and our own script averages over energy, so counts and shares are approximate.", "A shell's centre is the mean energy of the middle 80% of its filled states, over all its element's atoms, and its marks are the means around their 10% and 90% points. Its count includes its share of the bonds, so a formally empty shell has one too.", "Energies are from the Fermi level, and states are counted down to −12 eV, or −17 for La 5d, In 5s and In 5p. A shell may have gaps between its marks, so its centre is a mean and needn't be a level. Weight in a distant band can pull a mark far out, and the centre too.", "Densities of states are of both spins, and are converged to about 5%, except beside narrow peaks and in dips. Those at the Fermi level are averaged over about 0.1 eV, so beside a steep edge they take in its tail.", "The rest of the states lies in shells that aren't named, such as most elements' outer s, or in no orbital, as between the atoms. Most metals' empty p shells aren't projected on, so their neighbours' counts and shares take in part of that weight.", "The d shell of La is wide enough to take in part of the neighbours' states, so its weight in the filled states and at the Fermi level can be too high.", "The f shell of La is empty in the free atom, so its count is mixed in from other states, and its weight in the filled states and at the Fermi level depends much on the projection.", "These states are calculated without spin–orbit coupling, which would split In 5p."], "structure": {"cell": {"a": 10.21}, "sites": [["La", "8a", 0.1023, 0.1023, 0.1023], ["La", "12b", 0.4409, 0, 0.25], ["Rh", "12b", 0.8879, 0, 0.25], ["In", "8a", 0.2957, 0.2957, 0.2957]], "relaxed_in": "r²SCAN", "starting_structure": "a guess, made by putting other elements into another crystal's structure, and relaxing or resizing it with learned potentials"}, "values": {"filled_shells": {"La 5d": {"electrons_per_atom": 2.1, "centre_eV": -2.03, "lower_mark_eV": -4.1, "upper_mark_eV": -0.3}, "La 4f": {"electrons_per_atom": 0.2, "centre_eV": -1.79, "lower_mark_eV": -3.0, "upper_mark_eV": -0.2}, "Rh 4d": {"electrons_per_atom": 8.3, "centre_eV": -2.59, "lower_mark_eV": -3.2, "upper_mark_eV": -1.8}, "In 5s": {"electrons_per_atom": 1.2, "centre_eV": -5.8, "lower_mark_eV": -6.5, "upper_mark_eV": -2.7}, "In 5p": {"electrons_per_atom": 2.1, "centre_eV": -1.98, "lower_mark_eV": -3.4, "upper_mark_eV": -0.4}}, "states_at_the_fermi_level_per_eV_per_atom": 1.06, "mean_states_per_eV_per_atom_in_ranges_from_the_fermi_level": {"−1.5 to 0 eV": 0.56, "−0.3 to 0 eV": 0.65, "0 to 0.3 eV": 0.96, "0 to 1.5 eV": 0.91}, "shares_at_the_fermi_level_percent": {"La 5d": 53, "In 5p": 16, "Rh 4d": 11, "La 4f": 6, "In 5s": 1, "the rest": 13}, "states_at_the_fermi_level_per_eV_per_atom_of_its_element": {"La 5d": 1.12, "La 4f": 0.12, "Rh 4d": 0.4, "In 5s": 0.038, "In 5p": 0.84}}, "ground_state": {"method": "r²SCAN", "program": "our DFT code", "energy_above_hull_meV_per_atom": 14, "magnetic_order": "none"}, "notes_on_the_results": {"notes": ["Within 1.5 eV of the Fermi level the density of states, per eV and atom and averaged over about 0.1 eV, is highest (1.18) at the upper end of that range. Within 1.5 eV of the Fermi level it is lowest (0.30) at −0.30 eV."]}, "run_times": {"this_property": ["Our DFT code, r²SCAN single point with density of states (20 atoms, 5×5×5 k-mesh, 9×9×9 k-mesh for the density of states): 80 s on 16 vCPUs (AMD EPYC)."]}}